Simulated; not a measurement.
{"material": "Fd-3m Bi₂Ru₂O₇(110) on Pm-3m Sr₃BiN(110)", "family": "metals on semiconductors and insulators", "design": {"substrate": "Sr3BiN", "film": "Bi2Ru2O7", "fit": 1}, "method": "One abrupt interface between two stoichiometric slabs in vacuum, at 0 K, with the film strained to the substrate. Indices are on the axes of each space group's standard setting. Each crystal was relaxed beforehand in r²SCAN+rVV10 in VASP. The learned potential PET-MAD ranked its faces and endings, and with D3 chose the arrangement, and but for magnetic metals and some other magnets set the film's thinning and inner displacements and each slab's far face, which DFT holds as they are. r²SCAN+rVV10 in our DFT code (PAW, 480 eV, dipole correction) relaxed up to 6 Å on each side of the interface, and the same atoms of each slab alone, for up to three pairs of endings. The values are those of the pair with the highest work of separation less the cost of its two cuts, which is the potential's less what the bare slabs gain in DFT. Band edges are those of the unstrained bulk crystals in HSE06, plus any spin–orbit shift, lined up by the atoms' potentials in each slab's middle, and followed to the interface along any field there. The spin–orbit shifts of Sr₃BiN are HSE06's own, on that build. They're how far the whole zone's edges move, against the mean potential, when the coupling is turned on.", "check_against_measurements": {"summary": "The barriers were compared with published measurements on 249 pairs, whatever face was measured and with a pair's two barriers related by its measured gap, and were 0.45 eV off for electrons and 0.53 for holes (root mean square), with the largest misses on wide gaps. Their differences between two substrates under one metal beat predicting none, though for electrons only narrowly without the gaps of over 5 eV, but those between two metals on one substrate didn't: they were 0.44 eV off against 0.38, though 70% of those measured at 0.2 eV or more had the right sign. The works were compared with those of 62 pairs, mostly from liquid drops on ceramics or glass and then raised by 28% (the median by which the solid metals' calculated surface energies exceed their liquids' measured surface tensions), and were 0.76 J/m² too high on average, most of all on nitrides, SiC and diamond, and their differences were worse than predicting none (1.04 against 0.54 J/m²). The dipole is unchecked. Where two metals' barriers were calculated to differ by 0.65 eV or more, the measured difference was typically a third of that, so a ranking of metals is the calculation's, and may not hold in real contacts. The 25 electron barriers that were calculated at 0.6 eV or less, with 1.5 eV or more for holes, were 0.5 eV too low on average. About a fifth of the library was added after this comparison: most of its magnets, ordered alloys and semimetals, every crystal of over 24 atoms, and those with Pr, Nd or a noble gas. Eleven electron barriers with those metals, seven of them Cr's, were then 0.77 eV off, or 0.43 without Cr on BN, which was 2.2 eV too low. Three more were stopped unfinished.", "properties": {"electron barrier": {"bar": "missed, with an error in a change of substrate of 0.63 eV, against a bar of 0.40 and 1.31 for predicting no change", "least_change_taken_as_resolved": "0.65 eV"}, "hole barrier": {"bar": "missed, with an error in a change of substrate of 0.80 eV, against a bar of 0.40 and 1.71 for predicting no change", "least_change_taken_as_resolved": "0.8 eV"}}, "failed": {"a barrier's change between two metals on one substrate": "an error of 0.44 eV, against a bar of 0.40 and 0.38 for predicting no change", "work of separation": "an error in a change of 1.04 J/m², against a bar of 0.45 and 0.54 for predicting no change"}}, "known_limit": "Against measurements of liquid metals on crystals with a gap, this method's works of separation did worse than predicting no change. They are those of ideal, clean faces, and can be many times the measured ones, above all on diamond, SiC and nitrides.", "warnings": ["Nothing tests how far the two crystals would react in time, or whether this interface could be grown. Other faces, endings or oxygen contents can give very different values."], "caution": "Some of these results are doubtful; see the notes after them.", "substrate": {"formula": "Sr3BiN", "space_group": "Pm-3m", "lattice_lengths_A": [5.209, 5.209, 5.209], "face": "(110)", "cells_in_the_ending": 1, "outer_planes_before_relaxing": "Sr, SrBiN at 1.8 Å (the cut goes through a plane of Sr₂, and leaves it partly filled, with Sr)", "on_the_relaxed_bare_face": "each element's outermost atom lies at a depth of 0.0 Å for Sr, 1.4 Å for N and 1.5 Å for Bi", "hse06_gap_eV": 0.58, "r2scan_rvv10_gap_without_spin_orbit_coupling_eV": 0.55, "spin_orbit_coupling_included": true, "bare_ionisation_energy_eV": 1.78, "bare_electron_affinity_eV": 1.21}, "film": {"formula": "Bi2Ru2O7", "space_group": "Fd-3m", "lattice_lengths_A": [10.266, 10.266, 10.266], "face": "(110)", "cells_in_the_ending": 1, "outer_planes_before_relaxing": "Bi₂Ru₂O₆, O₄ at 1.5 Å, Bi₂Ru₂ at 1.8 Å, O₄ at 2.2 Å", "on_the_relaxed_bare_face": "each element's outermost atom lies at a depth of 0.0 Å for Bi, 0.5 Å for O and 1.5 Å for Ru", "note": "The lattice lengths are the unstrained crystal's, and the bare levels the strained film's.", "bare_work_function_eV": 4.57}, "fit": "1 cell of Bi₂Ru₂O₇(110) on 2 of Sr₃BiN(110), with [1-10] along [1-10], in 76.7 Å² and 148 atoms; the film is strained by +1.5% and +1.5% in the plane and −0.4% along its normal", "values": {"electron_barrier_eV": null, "hole_barrier_eV": null, "work_of_separation_J_per_m2": 1.54, "shortest_distance_across_A": 2.42, "interface_dipole_eV": null}, "standard_errors": {"electron_barrier_eV": null, "hole_barrier_eV": null, "interface_dipole_eV": null}, "definitions": {"electron_barrier_eV": "The substrate's conduction edge less the Fermi level.", "hole_barrier_eV": "The Fermi level less the substrate's valence edge.", "work_of_separation_J_per_m2": "The energy to part the interface into two relaxed slabs, with the film still strained.", "shortest_distance_across_A": "The shortest distance between an atom of the substrate and one of the film.", "interface_dipole_eV": "How far joining raises the film's levels against the substrate's, from where a common vacuum level puts them.", "standard_errors": "Rough allowances for tied endings, a field in a slab, charge in r²SCAN's bands or a semimetal's gap on the k-mesh. They aren't statistical, and leave out the method's own error."}, "search": ["the learned potential PET-MAD, with D3's dispersion, relaxed 48 placings of 3 pairs of endings, and has a work of separation of 1.64 J/m² for this one", "Sr₃BiN ends, before relaxing and in one cell of its face, in Sr, SrBiN at 1.8 Å (the cut goes through a plane of Sr₂, and leaves it partly filled, with Sr)", "Bi₂Ru₂O₇ ends, before relaxing and in one cell of its face, in Bi₂Ru₂O₆, O₄ at 1.5 Å, Bi₂Ru₂ at 1.8 Å, O₄ at 2.2 Å"], "other_endings": null, "bonding": "shortest distance across 2.42 Å (O–Sr, the film's atom first); contacts within 1.17 times their covalent radii and 0.7 Å of both atoms' shortest: O–Sr 11.7 per nm² at 2.42–2.69 Å, Bi–Bi 1.3 per nm² at 3.06 Å, Bi–Sr 1.3 per nm² at 3.62 Å", "structure": {"cell_A": [[0.0, 7.367, 0.0], [-10.418, 0.0, 0.0], [0.0, 0.0, 50.4]], "symbols": "Sr Sr Bi N Sr Sr Sr Bi N Sr Sr Sr Bi N Sr Sr Sr Bi N Sr Sr Sr Bi N Sr Sr Sr Bi N Sr Sr Sr Bi N Sr Sr Sr Bi N Sr Sr Sr Bi N Sr Sr Sr Bi N Sr Sr Sr Bi N Sr Sr Sr Bi N Sr O O O O Bi Bi Ru Ru O O O O Bi Bi Ru Ru O O O O O O O O O O Bi Bi Ru Ru O O O O Bi Bi Ru Ru O O O O O O O O O O Bi Bi Ru Ru O O O O Bi Bi Ru Ru O O O O O O O O O O Bi Bi Ru Ru O O O O Bi Bi Ru Ru O O O O O O", "substrate_atoms": 60, "positions_from_the_learned_potential_A": [[-2.6, 2.09, 7.21], [-5.21, 7.15, 8.54], [-5.21, 3.57, 8.75], [-2.61, 0.22, 8.61], [-2.6, 5.4, 10.27], [-2.6, 1.71, 10.62], [-5.21, 3.68, 12.3], [-5.21, 0.0, 12.3], [-2.6, 3.68, 12.3], [-2.6, 1.84, 14.14], [-2.6, 5.53, 14.14], [-5.21, 0.0, 15.98], [-5.21, 3.68, 15.98], [-2.6, 0.0, 15.98], [-2.6, 5.53, 17.83], [-2.6, 1.84, 17.83], [-5.21, 3.68, 19.67], [-5.21, 0.0, 19.67], [-2.6, 3.68, 19.67], [-2.6, 1.84, 21.51], [-2.6, 5.53, 21.51], [-5.21, 0.01, 23.3], [-5.22, 3.7, 23.17], [-2.64, 7.37, 23.24], [-2.89, 5.55, 25.41], [-2.79, 1.81, 25.25], [-7.59, 2.05, 28.74], [-5.28, 0.1, 26.97], [-2.4, 3.63, 26.68], [-3.56, 3.22, 28.71], [-7.81, 2.09, 7.21], [-10.42, 7.15, 8.54], [-10.42, 3.57, 8.75], [-7.82, 0.22, 8.61], [-7.81, 5.4, 10.27], [-7.81, 1.71, 10.62], [0.0, 3.68, 12.3], [0.0, 0.0, 12.3], [-7.81, 3.68, 12.3], [-7.81, 1.84, 14.14], [-7.81, 5.53, 14.14], [0.0, 0.0, 15.98], [0.0, 3.68, 15.98], [-7.81, 0.0, 15.98], [-7.81, 5.53, 17.83], [-7.81, 1.84, 17.83], [0.0, 3.68, 19.67], [0.0, 0.0, 19.67], [-7.81, 3.68, 19.67], [-7.81, 1.84, 21.51], [-7.81, 5.53, 21.51], [-0.02, 7.33, 23.38], [-10.37, 3.68, 23.23], [-7.81, 0.01, 23.29], [-7.57, 5.5, 25.24], [-7.64, 1.96, 25.2], [-0.06, 3.76, 26.81], [-10.29, 0.02, 26.69], [-8.02, 3.78, 27.05], [-7.69, 5.61, 28.79], [-6.93, 6.63, 43.19], [-4.12, 0.1, 43.09], [-4.42, 2.93, 43.18], [-7.21, 3.79, 43.09], [-2.7, 5.71, 42.87], [-8.62, 2.03, 42.88], [-8.26, 5.39, 42.66], [-3.08, 1.71, 42.67], [-9.61, 3.9, 42.42], [-1.81, 2.94, 42.19], [-1.71, 0.21, 42.43], [-9.53, 6.62, 42.16], [-5.65, 3.45, 41.49], [-5.69, 7.13, 41.5], [-0.53, 3.55, 41.02], [-0.4, 7.25, 40.99], [-4.2, 5.31, 41.4], [-7.13, 1.62, 41.4], [-9.95, 1.73, 41.06], [-1.39, 5.41, 41.06], [-3.98, 1.65, 40.99], [-7.37, 5.34, 40.99], [-1.84, 3.25, 39.5], [-9.7, 3.99, 39.6], [-9.5, 6.94, 39.47], [-1.68, 0.33, 39.64], [-8.11, 1.53, 39.2], [-3.23, 5.25, 39.2], [-3.1, 1.65, 39.21], [-8.24, 5.34, 39.21], [-4.33, 0.24, 38.77], [-7.03, 6.88, 38.85], [-7.01, 3.92, 38.77], [-4.31, 3.22, 38.85], [-0.27, 7.09, 37.42], [-0.56, 3.44, 37.61], [-5.67, 7.2, 37.46], [-5.68, 3.53, 37.44], [-9.58, 1.68, 37.43], [-1.72, 5.35, 37.44], [-4.9, 5.38, 37.52], [-6.44, 1.67, 37.51], [-9.08, 5.39, 37.46], [-2.32, 1.76, 37.46], [-6.92, 6.78, 35.99], [-4.41, 0.22, 35.97], [-4.39, 3.14, 35.97], [-7.01, 3.88, 36.03], [-2.89, 5.37, 35.52], [-8.42, 1.84, 35.52], [-8.26, 5.34, 35.64], [-3.08, 1.69, 35.66], [-9.55, 3.86, 35.28], [-1.78, 3.18, 35.3], [-1.8, 0.16, 35.31], [-9.58, 6.86, 35.34], [-5.52, 3.31, 33.94], [-5.8, 6.98, 33.99], [-0.45, 3.56, 33.91], [-0.48, 7.22, 33.9], [-4.27, 5.13, 33.73], [-7.05, 1.43, 33.76], [-10.05, 1.71, 33.88], [-1.24, 5.39, 33.94], [-3.85, 1.77, 33.75], [-7.43, 5.37, 33.73], [-1.65, 3.34, 32.32], [-9.59, 3.88, 32.47], [-9.47, 6.88, 32.63], [-1.65, 0.41, 32.55], [-8.56, 1.43, 32.03], [-3.01, 5.28, 31.79], [-2.82, 1.73, 31.94], [-8.48, 5.38, 31.89], [-3.85, 0.29, 31.23], [-7.43, 6.84, 31.18], [-7.73, 3.95, 30.61], [-3.96, 3.25, 31.41], [-0.73, 7.25, 29.63], [-0.41, 3.55, 30.42], [-5.63, 7.33, 30.95], [-5.87, 3.63, 31.06], [-9.52, 1.23, 29.99], [-2.04, 4.82, 29.83], [-5.15, 5.41, 30.9], [-6.22, 1.78, 30.98], [-9.7, 5.59, 30.27], [-1.96, 1.85, 30.11]], "relaxed_positions_A": [[-2.6, 2.09, 7.21], [-5.21, 7.15, 8.54], [-5.21, 3.57, 8.75], [-2.61, 0.22, 8.61], [-2.6, 5.4, 10.27], [-2.6, 1.71, 10.62], [-5.21, 3.68, 12.3], [-5.21, 0.0, 12.3], [-2.6, 3.68, 12.3], [-2.6, 1.84, 14.14], [-2.6, 5.53, 14.14], [-5.21, 0.0, 15.98], [-5.21, 3.68, 15.98], [-2.6, 0.0, 15.98], [-2.6, 5.53, 17.83], [-2.6, 1.84, 17.83], [-5.21, 3.68, 19.67], [-5.21, 0.0, 19.67], [-2.6, 3.68, 19.67], [-2.6, 1.84, 21.51], [-2.6, 5.53, 21.51], [-5.22, 0.02, 23.27], [-5.21, 3.7, 23.2], [-2.64, 7.36, 23.29], [-2.91, 5.58, 25.42], [-2.78, 1.82, 25.22], [-7.58, 2.08, 28.77], [-5.28, 0.17, 26.99], [-2.4, 3.63, 26.67], [-3.47, 3.11, 28.79], [-7.81, 2.09, 7.21], [-10.42, 7.15, 8.54], [-10.42, 3.57, 8.75], [-7.82, 0.22, 8.61], [-7.81, 5.4, 10.27], [-7.81, 1.71, 10.62], [0.0, 3.68, 12.3], [0.0, 0.0, 12.3], [-7.81, 3.68, 12.3], [-7.81, 1.84, 14.14], [-7.81, 5.53, 14.14], [0.0, 0.0, 15.98], [0.0, 3.68, 15.98], [-7.81, 0.0, 15.98], [-7.81, 5.53, 17.83], [-7.81, 1.84, 17.83], [0.0, 3.68, 19.67], [0.0, 0.0, 19.67], [-7.81, 3.68, 19.67], [-7.81, 1.84, 21.51], [-7.81, 5.53, 21.51], [-0.01, 7.32, 23.39], [-10.39, 3.67, 23.25], [-7.8, 0.02, 23.33], [-7.57, 5.55, 25.27], [-7.67, 1.97, 25.2], [-0.06, 3.8, 26.83], [-10.34, 0.04, 26.73], [-8.06, 3.8, 27.04], [-7.69, 5.63, 28.86], [-6.91, 6.6, 43.2], [-4.09, 0.07, 43.1], [-4.39, 2.91, 43.19], [-7.18, 3.76, 43.1], [-2.67, 5.69, 42.88], [-8.6, 2.0, 42.89], [-8.23, 5.36, 42.67], [-3.05, 1.68, 42.68], [-9.58, 3.87, 42.43], [-1.78, 2.91, 42.2], [-1.69, 0.18, 42.44], [-9.5, 6.59, 42.17], [-5.62, 3.42, 41.5], [-5.66, 7.1, 41.51], [-0.5, 3.52, 41.03], [-0.37, 7.22, 41.0], [-4.17, 5.28, 41.41], [-7.11, 1.59, 41.42], [-9.92, 1.7, 41.07], [-1.36, 5.38, 41.07], [-3.95, 1.62, 41.0], [-7.34, 5.31, 41.0], [-1.81, 3.22, 39.51], [-9.67, 3.96, 39.61], [-9.47, 6.91, 39.48], [-1.65, 0.3, 39.65], [-8.08, 1.51, 39.21], [-3.2, 5.22, 39.21], [-3.07, 1.63, 39.22], [-8.21, 5.31, 39.22], [-4.3, 0.21, 38.78], [-7.0, 6.85, 38.86], [-6.98, 3.89, 38.79], [-4.28, 3.2, 38.86], [-0.24, 7.06, 37.43], [-0.53, 3.41, 37.62], [-5.64, 7.17, 37.47], [-5.65, 3.5, 37.45], [-9.55, 1.65, 37.44], [-1.69, 5.32, 37.45], [-4.87, 5.35, 37.53], [-6.41, 1.64, 37.52], [-9.05, 5.36, 37.47], [-2.29, 1.73, 37.47], [-6.89, 6.75, 36.0], [-4.38, 0.19, 35.98], [-4.36, 3.11, 35.98], [-6.98, 3.85, 36.04], [-2.86, 5.35, 35.53], [-8.39, 1.81, 35.53], [-8.23, 5.32, 35.66], [-3.05, 1.66, 35.68], [-9.52, 3.83, 35.29], [-1.75, 3.15, 35.31], [-1.77, 0.13, 35.32], [-9.55, 6.83, 35.35], [-5.5, 3.31, 33.95], [-5.75, 6.98, 34.01], [-0.43, 3.53, 33.92], [-0.45, 7.2, 33.92], [-4.22, 5.11, 33.73], [-7.01, 1.41, 33.77], [-10.09, 1.69, 33.93], [-1.22, 5.36, 33.91], [-3.8, 1.77, 33.75], [-7.4, 5.34, 33.73], [-1.61, 3.3, 32.34], [-9.58, 3.89, 32.5], [-9.46, 6.86, 32.65], [-1.66, 0.31, 32.56], [-8.53, 1.42, 32.02], [-2.88, 5.27, 31.86], [-2.8, 1.71, 31.94], [-8.45, 5.38, 31.93], [-3.85, 0.32, 31.23], [-7.43, 6.88, 31.22], [-7.68, 3.94, 30.66], [-3.91, 3.23, 31.39], [-0.7, 7.21, 29.68], [-0.31, 3.51, 30.42], [-5.61, 7.3, 30.95], [-5.79, 3.63, 31.04], [-9.44, 1.15, 29.99], [-1.97, 4.76, 29.87], [-5.23, 5.42, 30.97], [-6.19, 1.77, 30.98], [-9.67, 5.56, 30.3], [-1.88, 1.82, 30.16]], "largest_force_eV_per_A": 0.059}, "notes_on_the_results": {"warnings": ["Sr₃BiN's bare levels, and so the dipole, are those of its partly filled plane, and may be far from a real surface's. So may the line-up, where the crystals hardly bond.", "The Fermi level has reached r²SCAN's own valence band, whose carriers hold it back, so the barriers are less sure. The edges are read just behind the relaxed atoms.", "The joined cell has rearranged, moving an atom of Sr in Sr₃BiN by 3.3 Å and an atom of O in Bi₂Ru₂O₇ by 1.3 Å, and another search could end elsewhere.", "The crystals have begun to react or mix, and the values include that. These atoms have lost at least half of their shortest bonds to their own crystal, and are bonded to the other: 1 Sr of Sr₃BiN (from N to O).", "In the joined cell, through much of the slab of Bi₂Ru₂O₇, some distances between neighbours have changed by about 0.3 Å beyond any strain, so it may no longer have the structure that is named.", "The comparison with measurements had no search of the whole zone, and took every spin–orbit shift from r²SCAN, so it doesn't test how the edges of Sr₃BiN are found here."], "why_null": "Values of electron_barrier_eV, hole_barrier_eV, interface_dipole_eV and other_endings that aren't known to be sound are left out."}, "run_times": ["structure search with the learned potential PET-MAD and D3 (148 atoms): 778 s on 16 vCPUs (AMD EPYC).", "r²SCAN+rVV10 potentials and edges of a bulk crystal in our DFT code (5 atoms): 5 s on 16 vCPUs (AMD EPYC).", "HSE06 band edges of a bulk crystal in our DFT code (5 atoms): 6 s on 16 vCPUs (AMD EPYC).", "r²SCAN+rVV10 relaxation of a slab in our DFT code, 7 runs (60 to 148 atoms): 67 to 1,028 s each on 16 vCPUs (AMD EPYC, Intel Xeon).", "r²SCAN+rVV10 single point of a slab in our DFT code, 7 runs (60 to 148 atoms): 94 to 875 s each on 16 vCPUs (AMD EPYC, Intel Xeon).", "HSE06 band edges of Sr₃BiN, at listed points and over the zone, in our DFT code (5 atoms): 8 s on 16 vCPUs (AMD EPYC).", "HSE06 band edges of Sr₃BiN over the zone, without and with spin–orbit coupling, each started from r²SCAN, in our DFT code (5 atoms): 65 s on 16 vCPUs (Intel Xeon)."]}